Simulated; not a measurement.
{"property": "how strain changes a point defect's energies", "host": "crystalline InGaZnO4 with Ga and Zn ordered", "formula": "InGaZnO4", "defect": "Al on a site of Zn paired with an interstitial F", "symbol": "Al_Zn–F_i", "method": "Plane-wave PAW DFT, in a supercell of 168 sites with one k-point away from Γ, Gaussian smearing of 0.01 eV and no symmetry, at 0 K and without vibrations, dispersion or spin–orbit coupling. Each charge starts from its own lowest site, structure and spin, which a search of many sites, rebonded shapes and random moves had found in r²SCAN and HSE06, without strain and with an older build. HSE06 relaxed the atoms to 0.005 eV/Å without strain, and to 0.01 at each strain of the series. DD-r²SCAN and r²SCAN each moved the atoms again, without strain. Each method has its own lattice and elastic constants, and its cutoff's middle is 510 eV in HSE06, 570 eV in DD-r²SCAN and 570 eV in r²SCAN. DD-r²SCAN is a dielectric-dependent global hybrid on r²SCAN, whose 24.7% of exact exchange is the inverse of r²SCAN's optical permittivity. Each relaxed cell was searched for lower electronic states. A strained one starts from the unstrained structure and magnetic order, so another form may come lower under strain. Dipoles come from the stress less the perfect supercell's, averaged over the defect's own symmetry.", "known_error": "Against measurements, and as a share of their mean size, HSE06 missed the volumes of 12 dopants in Si, Ge, GaAs and diamond by 20% on average, the pressure shifts of 16 levels in Si, Ge, GaAs and InP by 19%, and the traceless dipoles of 6 defects in Si and diamond by 26%, with every clear sign right. Most of those levels' shifts are largely the band's own. No other host was checked, and so no oxide or nitride.", "definitions": "Strain and stress are positive in tension. The conventional cell's a lies along x and its b in the plane of x and y, and tensors are listed as xx, yy, zz, yz, xz and xy. The elastic dipole is minus the formation energy's slope in the strain, with the atoms' chemical potentials fixed. The relaxation volume is that energy's slope in the pressure, where 1 Å³ is 6.24 meV/GPa. It's the crystal's change of volume at a fixed number of sites. An atom's listed neighbours are only its nearest, and may leave out bonds that are over about a tenth longer. Under biaxial strain the crystal is a film on the named plane with a free face, and under uniaxial stress a bar along the named direction with free sides, both by linear elasticity. The values hold only for the printed form and its copies under the host's symmetry. Any form on an unlike site or along an unlike bond wasn't strained, though it can lie close in energy and have slopes of the other sign.", "notes": ["By the search it can also take the charge +1, at which it wasn't strained."], "host_crystal": {"space_group": "P2/m", "a_b_c_Å": {"HSE06": [5.751, 3.292, 8.862], "DD-r²SCAN": [5.718, 3.272, 8.774], "r²SCAN": [5.758, 3.296, 8.828]}, "β_in_HSE06_degrees": 103.1, "volume_per_atom_Å3": {"HSE06": 11.67, "DD-r²SCAN": 11.42, "r²SCAN": 11.65}, "bulk_modulus_GPa": {"HSE06": 171, "DD-r²SCAN": 189, "r²SCAN": 176}, "elastic_constants_in_HSE06_GPa": {"C11": 278, "C12": 146, "C13": 133, "C15": 8, "C22": 283, "C23": 132, "C25": -10, "C33": 206, "C35": 2, "C44": 73, "C46": -11, "C55": 71, "C66": 66}, "band_gap_eV": {"HSE06": 3.03, "DD-r²SCAN": 4.2, "r²SCAN": 1.79}, "gap_under_pressure_meV_per_GPa": {"HSE06": 23.1, "DD-r²SCAN": 23.0, "r²SCAN": 19.7}}, "states": [{"charge": 0, "net_spin_μB": 0, "structure_in_HSE06": {"point_group_within_0.1_Å": "1", "in_words": "One F lies between the sites, with 1 Al at 1.84 Å, 1 Ga at 1.89 Å and 1 Zn at 2.11 Å. One Al has 4 O at 1.79 to 1.89 Å and 1 F at 1.84 Å, and lies on a site of Zn, which in the perfect crystal has 5 neighbours at a mean 2.06 Å. One O has 1 Ga at 1.78 Å, 1 Al at 1.79 Å and 1 Zn at 2.10 Å, and lies 0.90 Å from a site of O, which in the perfect crystal has 4 neighbours at a mean 2.04 Å.", "nearest_atoms_Å": ["O 0.67 -0.99 0.29", "F 0.22 1.22 -0.16", "Al -0.90 -0.24 -0.13", "Ga 1.99 -2.08 -0.18", "O -1.93 -1.76 0.07", "O -0.86 -0.25 -2.02", "O -2.05 1.24 0.11", "Ga 2.05 1.70 -0.12", "Zn 0.99 -0.35 2.27", "Zn -0.90 3.02 -0.17"]}, "Bader_charges_and_volumes_in_HSE06": "F -0.85 e and 10.0 Å³; Al +2.60 e and 3.2 Å³; O -1.47 e and 13.2 Å³; the perfect host's Ga +1.99 e and 8.0 Å³; the perfect host's In +1.98 e and 11.6 Å³; the perfect host's O -1.33 e and 13.1 Å³; the perfect host's Zn +1.35 e and 9.8 Å³", "elastic_dipole_eV": {"HSE06": [9.8, 11.2, 0.0, -0.5, 1.3, 0.2], "DD-r²SCAN": [10.3, 11.5, -0.5, -0.4, 1.3, 0.0], "r²SCAN": [9.7, 10.9, -0.6, -0.4, 1.2, 0.0]}, "relaxation_volume_Å3": {"HSE06": 4.7, "DD-r²SCAN": 4.5, "r²SCAN": 4.7}, "slopes_of_the_formation_energy": {"meV_per_%_of_biaxial_strain": {"(0 0 1)": {"HSE06": -210, "DD-r²SCAN": -226, "r²SCAN": -214}}, "meV_per_%_of_strain_under_uniaxial_stress": {"[1 0 0]": {"HSE06": -61, "DD-r²SCAN": -64, "r²SCAN": -61}}}}], "agreement_of_the_methods": "Each of the defect's volumes and slopes has 3 methods. Of the 3 that aren't close to zero, they agree on every sign, and their range is a median 5% of the largest size. With r²SCAN in a supercell of 336 sites with its own shape and k-point, the relaxation volume of the charge 0 is 4.8 Å³ against 4.7, which differs by 1% of the host's volume per atom. Its dipole's components change by up to 0.7 eV and its principal values by 0.7, of at most 10.9.", "series_in_HSE06": {"hydrostatic_pressure": {"volume_change_%": [-1.5, 0.0, 1.5], "pressure_GPa": [2.68, 0.0, -2.45], "band_gap_eV": [3.092, 3.032, 2.974], "charge_0": {"change_in_formation_energy_meV": [72, 0, -78], "mean_distance_from_F_to_its_1_nearest_Al_Å": [1.83, 1.839, 1.848], "mean_distance_from_Al_to_its_4_nearest_O_Å": [1.849, 1.855, 1.862]}}, "biaxial_strain_on_(0 0 1)": {"strain_%": [-2.0, -1.0, 0.0, 1.0, 2.0], "stress_GPa": [-5.47, -2.64, 0.0, 2.47, 4.77], "volume_change_per_unit_strain": 0.71, "band_gap_eV": [3.303, 3.166, 3.032, 2.904, 2.783], "charge_0": {"change_in_formation_energy_meV": [408, 207, 0, -212, -426], "mean_distance_from_F_to_its_1_nearest_Al_Å": [1.818, 1.827, 1.839, 1.85, 1.861], "mean_distance_from_Al_to_its_4_nearest_O_Å": [1.831, 1.844, 1.855, 1.865, 1.874]}}, "uniaxial_stress_along_[1 0 0]": {"strain_%": [-1.0, 0.0, 1.0], "stress_GPa": [-1.73, 0.0, 1.7], "volume_change_per_unit_strain": 0.24, "band_gap_eV": [3.063, 3.032, 3.002], "charge_0": {"change_in_formation_energy_meV": [63, 0, -60], "mean_distance_from_F_to_its_1_nearest_Al_Å": [1.836, 1.839, 1.841], "mean_distance_from_Al_to_its_4_nearest_O_Å": [1.854, 1.855, 1.858]}}}, "run_times": ["HSE06 relaxation and search for lower states of the perfect supercell, in the DFT code (168 atoms): 39 s on one H100.", "HSE06 relaxation and search for lower states, in the DFT code (169 atoms): 33 s on one H200.", "HSE06 relaxations and searches for lower states under strain of the perfect supercell, in the DFT code, 3 runs (168 atoms): 62 to 110 s each on one H200.", "HSE06 relaxations and searches for lower states under strain, in the DFT code (169 atoms): 221 s on one H200.", "DD-r²SCAN relaxation and search for lower states of the perfect supercell, in the DFT code (168 atoms): 48 s on one H200.", "DD-r²SCAN relaxation and search for lower states, in the DFT code (169 atoms): 50 s on one H200.", "r²SCAN relaxation and search for lower states of the perfect supercell, in the DFT code (168 atoms): 88 s on 16 vCPUs (AMD EPYC).", "r²SCAN relaxation and search for lower states, in the DFT code (169 atoms): 126 s on 16 vCPUs (AMD EPYC).", "r²SCAN relaxation and search for lower states of the perfect supercell, in the DFT code (336 atoms): 210 s on 32 vCPUs (AMD EPYC).", "r²SCAN relaxation and search for lower states, in the DFT code (337 atoms): 528 s on 32 vCPUs (AMD EPYC)."]}